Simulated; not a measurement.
{"formula": "Ca2Mg3Cd", "space_group": "P6_3/mmc", "property": "Bader charges", "method": {"name": "r²SCAN, with Bader's analysis of the density", "program": "our DFT code", "known_error": "In our tests on over 100 crystals, our DFT code's and VASP's mean charges of an element differed by 0.01 e in the median, and by about 0.3 e at most, in perchlorates, where our DFT code's match a calculation with all the electrons."}, "notes": ["A Bader charge is not an oxidation state: in a salt it's usually smaller, and in an alloy it also counts how the atoms share the space.", "Our own script averages the atoms' charges, and gives any maximum of the density on a bond between two like atoms of a non-metal or metalloid to those atoms.", "Electrons between the atoms, as in an electride, count as an atom's unless the density has a maximum there."], "caution": "The crystal's structure or ground state is in some doubt; see the notes after the results.", "structure": {"cell": {"a": 6.146, "c": 9.877}, "sites": [["Ca", "4f", "1/3", "2/3", 0.0598], ["Mg", "6h", 0.8337, 0.6674, 0.25], ["Cd", "2a", 0, 0, 0]], "relaxed_in": "r²SCAN", "starting_structure": "a guess, made by putting other elements into another crystal's structure, and relaxing or resizing it with learned potentials"}, "values": {"mean_charges_e": {"Ca": 1.27, "Mg": 0.14, "Cd": -2.95}, "mean_basin_volumes_Å3": {"Ca": 17.6, "Mg": 23.7, "Cd": 55.3}}, "ground_state": {"method": "r²SCAN", "program": "our DFT code", "energy_above_hull_meV_per_atom": 0, "magnetic_order": "none"}, "notes_on_the_results": {"notes": ["The remaining notes are on the crystal's structure and ground state.", "Learned potentials relaxed some other structures of this formula and put them higher, and DFT didn't calculate them, so one may still be lower."]}, "run_times": {"this_property": ["Our DFT code, r²SCAN single point with Bader charges (12 atoms, 320 k-points): 46 s on 4 vCPUs (Intel Xeon)."]}}